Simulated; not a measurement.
{"material": "Pn-3m SiC₂N₄(100) on P4₁2₁2 TeO₂(101)", "family": "junctions of semiconductors and insulators", "design": {"substrate": "TeO2", "film": "SiC2N4", "fit": 1}, "method": "One abrupt interface between two stoichiometric slabs in vacuum, at 0 K, with the film strained to the substrate. Indices are on the axes of each space group's standard setting. Each crystal was relaxed beforehand in r²SCAN+rVV10 in VASP. The learned potential PET-MAD ranked its faces and endings, and with D3 chose the arrangement, and but for magnetic metals and some other magnets set the film's thinning and inner displacements and each slab's far face, which DFT holds as they are. r²SCAN+rVV10 in our DFT code (PAW, 480 eV, dipole correction) relaxed up to 6 Å on each side of the interface, and the same atoms of each slab alone, for up to three pairs of endings. The values are those of the pair with the highest work of separation less the cost of its two cuts, which is the potential's less what the bare slabs gain in DFT. That pair's bare film is then compared, by its shape, with a table, made once beforehand, of the substrates that this library's calculations relaxed for the same cut of its face. Here the most like of them lies clearly above the lowest in a cell that tiles this one, of those with no more paired anions. So the film is also started from that lowest slab, strained to fit, and relaxed and run in the same way as the search's. It ends 0.47 J/m² lower, so the work of separation, the film's bare levels and the dipole are that film's. The field that carries the film's band edges to the interface in the joined cell is still fitted with the search's own film. Band edges are those of the unstrained bulk crystals in HSE06, plus any spin–orbit shift, lined up by the atoms' potentials in each slab's middle, and followed to the interface along any field there. The spin–orbit shifts of TeO₂ are from r²SCAN in VASP.", "check_against_measurements": {"summary": "The valence offsets were compared with published measurements on 103 pairs, whatever face was measured, and the conduction offsets on 40, many of them derived from measured gaps. They were 0.91 and 0.93 eV off (root mean square). Half of the valence offsets were within 0.38 eV, but 19 missed by over 1 eV, and the worst by 3.9 eV. Sorted afterwards, those with a face that is said to be made neutral by a partly filled plane, or with a warning of a field, did no better than predicting no change, and those with a gap of over 6 eV were about 1.2 eV off. The work and the dipole are unchecked. About a fifth of the library was added after this comparison: most of its magnets, ordered alloys and semimetals, every crystal of over 24 atoms, and those with Pr, Nd or a noble gas.", "properties": {"valence offset": {"bar": "missed, with a mean error in a change of 0.92 eV, against a bar of 0.35 and 1.76 for predicting no change", "least_change_taken_as_resolved": "0.95 eV"}, "conduction offset": {"bar": "missed, with a mean error in a change of 0.70 eV, against a bar of 0.35 and 1.42 for predicting no change", "least_change_taken_as_resolved": "0.95 eV"}}}, "warnings": ["Nothing tests how far the two crystals would react in time, or whether this interface could be grown. Other faces, endings or oxygen contents can give very different values."], "caution": "Some of these results are doubtful; see the notes after them.", "substrate": {"formula": "TeO2", "space_group": "P4_12_12", "lattice_lengths_A": [4.776, 4.776, 7.6], "face": "(101)", "cells_in_the_ending": 1, "outer_planes_before_relaxing": "TeO₂, TeO at 0.9 Å, O at 1.2 Å, TeO at 1.7 Å", "on_the_relaxed_bare_face": "each element's outermost atom lies at a depth of 0.0 Å for O and 0.1 Å for Te", "hse06_gap_eV": 4.12, "r2scan_rvv10_gap_without_spin_orbit_coupling_eV": 3.46, "spin_orbit_coupling_included": true, "bare_ionisation_energy_eV": 7.07, "bare_electron_affinity_eV": 2.94}, "film": {"formula": "SiC2N4", "space_group": "Pn-3m", "lattice_lengths_A": [6.639, 6.639, 6.639], "face": "(100)", "cells_in_the_ending": 1, "outer_planes_before_relaxing": "N, C at 0.7 Å, N at 1.4 Å, Si at 2.4 Å (the cut goes through a plane of N₂, and leaves it partly filled, with N)", "on_the_relaxed_bare_face": "each element's outermost atom lies at a depth of 0.0 Å for N, 0.0 Å for C and 0.9 Å for Si", "note": "The lattice lengths are the unstrained crystal's, and the bare levels the strained film's.", "hse06_gap_eV": 5.56, "r2scan_rvv10_gap_without_spin_orbit_coupling_eV": 4.79, "spin_orbit_coupling_included": false, "bare_ionisation_energy_eV": 7.5, "bare_electron_affinity_eV": 1.94}, "fit": "2 cells of SiC₂N₄(100) on 2 of TeO₂(101), with [01-1] along [10-1], in 85.7 Å² and 204 atoms; the film is strained by +1.7% and −4.4% in the plane and −1.0% along its normal", "values": {"valence_offset_eV": null, "conduction_offset_eV": null, "work_of_separation_J_per_m2": null, "shortest_distance_across_A": null, "interface_dipole_eV": null, "alignment": null}, "standard_errors": {}, "definitions": {"valence_offset_eV": "The film's valence edge less the substrate's.", "conduction_offset_eV": "The film's conduction edge less the substrate's.", "work_of_separation_J_per_m2": "The energy to part the interface into two relaxed slabs, with the film still strained.", "shortest_distance_across_A": "The shortest distance between an atom of the substrate and one of the film.", "interface_dipole_eV": "How far joining raises the film's levels against the substrate's, from where a common vacuum level puts them."}, "search": ["TeO₂ ends, before relaxing and in one cell of its face, in TeO₂, TeO at 0.9 Å, O at 1.2 Å, TeO at 1.7 Å", "SiC₂N₄ ends, before relaxing and in one cell of its face, in N, C at 0.7 Å, N at 1.4 Å, Si at 2.4 Å (the cut goes through a plane of N₂, and leaves it partly filled, with N)"], "other_endings": [], "bonding": null, "structure": {"cell_A": [[0.0, 8.976, 0.0], [-9.552, 0.0, 0.0], [0.0, 0.0, 51.84]], "symbols": "Te O O O Te O O Te O O O Te Te O O O Te O O Te O O O Te Te O O O Te O O Te O O O Te Te O O O Te O O Te O O O Te Te O O O Te O O Te O O O Te Te O O O Te O O Te O O O Te Te O O O Te O O Te O O O Te Te O O O Te O O Te O O O Te Te O O O Te O O Te O O O Te Te O O O Te O O Te O O O Te N C N Si N N C C N N Si N N C C N N Si N N C C N N Si N N C C N N Si N N C C N N Si N C N N C N Si N N C C N N Si N N C C N N Si N N C C N N Si N N C C N N Si N N C C N N Si N C N", "substrate_atoms": 120, "positions_from_the_learned_potential_A": [[-0.04, 7.47, 6.64], [-4.05, 5.41, 6.78], [-0.91, 0.23, 6.54], [-0.75, 2.97, 7.04], [-2.1, 1.7, 7.37], [-1.4, 6.71, 7.72], [-3.74, 8.15, 8.13], [-4.61, 4.39, 8.27], [-3.21, 3.12, 8.52], [-3.16, 5.57, 9.41], [-1.66, 1.05, 9.11], [-2.5, 7.32, 9.4], [-0.09, 1.4, 10.55], [-4.12, 7.74, 10.71], [-0.65, 3.18, 10.77], [-1.15, 5.8, 11.27], [-2.28, 4.29, 11.57], [-1.23, 0.51, 11.78], [-3.62, 1.86, 12.2], [-4.67, 7.05, 12.4], [-3.54, 5.57, 12.69], [-3.04, 8.14, 13.21], [-1.73, 3.69, 13.28], [-2.5, 0.96, 13.41], [-0.11, 3.95, 14.61], [-4.12, 1.22, 14.74], [-0.66, 5.74, 14.81], [-1.16, 8.32, 15.33], [-2.28, 6.83, 15.62], [-1.23, 3.05, 15.82], [-3.62, 4.4, 16.24], [-4.67, 0.62, 16.44], [-3.54, 8.11, 16.73], [-3.04, 1.71, 17.25], [-1.73, 6.23, 17.32], [-2.5, 3.5, 17.46], [-0.11, 6.49, 18.65], [-4.12, 3.76, 18.79], [-0.66, 8.29, 18.85], [-1.16, 1.88, 19.37], [-2.28, 0.4, 19.66], [-1.23, 5.59, 19.87], [-3.62, 6.94, 20.28], [-4.65, 3.16, 20.52], [-3.53, 1.65, 20.81], [-3.04, 4.27, 21.3], [-1.73, 8.68, 21.33], [-2.48, 6.07, 21.53], [-0.06, 0.17, 22.6], [-4.01, 6.37, 22.94], [-0.77, 1.9, 22.57], [-0.91, 4.33, 23.49], [-2.26, 3.0, 23.77], [-1.31, 8.3, 23.82], [-3.81, 0.58, 24.5], [-4.4, 5.76, 24.72], [-3.18, 4.34, 25.04], [-2.97, 7.03, 25.44], [-1.67, 2.0, 25.23], [-2.29, 8.86, 25.41], [-4.82, 7.47, 6.64], [-8.83, 5.41, 6.78], [-5.68, 0.23, 6.54], [-5.52, 2.97, 7.04], [-6.88, 1.7, 7.37], [-6.18, 6.71, 7.72], [-8.52, 8.15, 8.13], [-9.38, 4.39, 8.27], [-7.99, 3.12, 8.52], [-7.93, 5.57, 9.41], [-6.44, 1.05, 9.11], [-7.28, 7.32, 9.4], [-4.87, 1.4, 10.55], [-8.89, 7.74, 10.71], [-5.42, 3.18, 10.77], [-5.92, 5.8, 11.27], [-7.05, 4.29, 11.57], [-6.01, 0.51, 11.78], [-8.4, 1.86, 12.2], [-9.44, 7.05, 12.4], [-8.32, 5.57, 12.69], [-7.82, 8.14, 13.21], [-6.51, 3.69, 13.28], [-7.27, 0.96, 13.41], [-4.88, 3.95, 14.61], [-8.9, 1.22, 14.74], [-5.43, 5.74, 14.81], [-5.93, 8.32, 15.33], [-7.05, 6.83, 15.62], [-6.01, 3.05, 15.82], [-8.4, 4.4, 16.24], [-9.44, 0.62, 16.44], [-8.32, 8.11, 16.73], [-7.82, 1.71, 17.25], [-6.51, 6.23, 17.32], [-7.27, 3.5, 17.46], [-4.88, 6.49, 18.65], [-8.9, 3.76, 18.79], [-5.43, 8.29, 18.85], [-5.93, 1.88, 19.37], [-7.05, 0.4, 19.66], [-6.01, 5.59, 19.87], [-8.4, 6.94, 20.28], [-9.45, 3.18, 20.52], [-8.31, 1.67, 20.79], [-7.81, 4.27, 21.3], [-6.52, 8.7, 21.36], [-7.26, 6.06, 21.52], [-4.97, 0.11, 22.82], [-8.85, 6.4, 22.92], [-5.55, 1.88, 22.8], [-5.64, 4.4, 23.61], [-7.01, 3.1, 23.9], [-6.22, 8.25, 24.01], [-8.52, 0.84, 24.2], [-9.39, 5.78, 24.64], [-8.0, 4.57, 25.06], [-8.45, 7.37, 25.54], [-6.5, 2.18, 25.44], [-7.41, 0.02, 25.52], [-6.07, 2.27, 45.3], [-5.27, 2.97, 44.79], [-4.31, 3.69, 44.23], [-4.51, 5.02, 43.34], [-3.26, 5.89, 42.72], [-5.94, 5.74, 42.93], [-2.08, 5.89, 42.4], [-6.9, 6.09, 42.28], [-0.94, 5.98, 42.05], [-7.81, 6.5, 41.64], [-9.3, 6.2, 40.88], [-4.94, 3.04, 39.95], [-4.38, 0.32, 39.96], [-4.68, 3.94, 39.19], [-4.67, 8.42, 39.2], [-4.4, 4.83, 38.42], [-4.96, 7.55, 38.41], [-4.67, 6.18, 37.46], [-3.28, 6.43, 36.52], [-6.04, 5.91, 36.51], [-2.28, 6.17, 35.9], [-7.05, 6.19, 35.9], [-1.27, 5.9, 35.29], [-8.06, 6.45, 35.3], [-9.44, 6.17, 34.35], [-4.94, 3.04, 33.38], [-4.38, 0.32, 33.39], [-4.68, 3.94, 32.62], [-4.67, 8.42, 32.63], [-4.4, 4.83, 31.85], [-4.96, 7.55, 31.84], [-4.72, 6.17, 30.92], [-3.4, 6.36, 29.84], [-6.15, 5.9, 30.04], [-2.42, 5.93, 29.31], [-7.17, 5.67, 29.47], [-1.41, 5.56, 28.74], [-8.24, 5.45, 28.94], [-0.04, 4.74, 28.36], [-4.03, 8.79, 27.66], [-4.92, 7.86, 27.4], [-5.69, 7.02, 27.17], [-1.29, 6.76, 45.3], [-0.49, 7.46, 44.79], [-9.09, 8.18, 44.23], [-9.28, 0.53, 43.34], [-8.03, 1.4, 42.72], [-1.16, 1.25, 42.93], [-6.85, 1.4, 42.4], [-2.12, 1.6, 42.28], [-5.72, 1.49, 42.05], [-3.04, 2.02, 41.64], [-4.52, 1.71, 40.88], [-0.17, 7.53, 39.95], [-9.16, 4.81, 39.96], [-9.45, 8.42, 39.19], [-9.45, 3.93, 39.2], [-9.17, 0.34, 38.42], [-0.18, 3.06, 38.41], [-9.44, 1.7, 37.46], [-8.06, 1.95, 36.52], [-1.27, 1.43, 36.51], [-7.06, 1.68, 35.9], [-2.27, 1.7, 35.9], [-6.05, 1.41, 35.29], [-3.29, 1.96, 35.3], [-4.67, 1.68, 34.35], [-0.17, 7.53, 33.38], [-9.16, 4.81, 33.39], [-9.45, 8.42, 32.62], [-9.45, 3.93, 32.63], [-9.17, 0.34, 31.85], [-0.18, 3.06, 31.84], [-9.42, 1.7, 30.95], [-8.06, 2.04, 30.01], [-1.22, 1.52, 29.92], [-7.08, 1.73, 29.41], [-2.3, 1.83, 29.53], [-6.09, 1.44, 28.75], [-3.44, 2.18, 29.16], [-4.52, 1.13, 28.48], [-0.19, 3.4, 27.51], [-9.31, 2.25, 27.22], [-9.0, 1.13, 27.03]], "relaxed_positions_A": [[-0.04, 7.47, 6.64], [-4.05, 5.41, 6.78], [-0.91, 0.23, 6.54], [-0.75, 2.97, 7.04], [-2.1, 1.7, 7.37], [-1.4, 6.71, 7.72], [-3.74, 8.15, 8.13], [-4.61, 4.39, 8.27], [-3.21, 3.12, 8.52], [-3.16, 5.57, 9.41], [-1.66, 1.05, 9.11], [-2.5, 7.32, 9.4], [-0.09, 1.4, 10.55], [-4.12, 7.74, 10.71], [-0.65, 3.18, 10.77], [-1.15, 5.8, 11.27], [-2.28, 4.29, 11.57], [-1.23, 0.51, 11.78], [-3.62, 1.86, 12.2], [-4.67, 7.05, 12.4], [-3.54, 5.57, 12.69], [-3.04, 8.14, 13.21], [-1.73, 3.69, 13.28], [-2.5, 0.96, 13.41], [-0.11, 3.95, 14.61], [-4.12, 1.22, 14.74], [-0.66, 5.74, 14.81], [-1.16, 8.32, 15.33], [-2.28, 6.83, 15.62], [-1.23, 3.05, 15.82], [-3.62, 4.4, 16.24], [-4.67, 0.62, 16.44], [-3.54, 8.11, 16.73], [-3.04, 1.71, 17.25], [-1.73, 6.23, 17.32], [-2.5, 3.5, 17.46], [-0.11, 6.49, 18.65], [-4.12, 3.76, 18.79], [-0.66, 8.29, 18.85], [-1.16, 1.88, 19.37], [-2.28, 0.4, 19.66], [-1.23, 5.59, 19.87], [-3.62, 6.94, 20.28], [-4.66, 3.16, 20.5], [-3.55, 1.67, 20.84], [-3.07, 4.32, 21.33], [-1.8, 8.61, 21.32], [-2.44, 6.09, 21.47], [-0.07, 0.07, 22.58], [-3.93, 6.53, 23.03], [-0.85, 1.77, 22.55], [-0.54, 4.07, 23.47], [-2.13, 3.0, 23.68], [-1.22, 8.27, 23.92], [-3.7, 0.49, 24.32], [-4.16, 5.82, 24.79], [-2.7, 4.63, 24.84], [-2.96, 7.12, 25.63], [-1.72, 2.02, 25.21], [-2.26, 8.94, 25.45], [-4.82, 7.47, 6.64], [-8.83, 5.41, 6.78], [-5.68, 0.23, 6.54], [-5.52, 2.97, 7.04], [-6.88, 1.7, 7.37], [-6.18, 6.71, 7.72], [-8.52, 8.15, 8.13], [-9.38, 4.39, 8.27], [-7.99, 3.12, 8.52], [-7.93, 5.57, 9.41], [-6.44, 1.05, 9.11], [-7.28, 7.32, 9.4], [-4.87, 1.4, 10.55], [-8.89, 7.74, 10.71], [-5.42, 3.18, 10.77], [-5.92, 5.8, 11.27], [-7.05, 4.29, 11.57], [-6.01, 0.51, 11.78], [-8.4, 1.86, 12.2], [-9.44, 7.05, 12.4], [-8.32, 5.57, 12.69], [-7.82, 8.14, 13.21], [-6.51, 3.69, 13.28], [-7.27, 0.96, 13.41], [-4.88, 3.95, 14.61], [-8.9, 1.22, 14.74], [-5.43, 5.74, 14.81], [-5.93, 8.32, 15.33], [-7.05, 6.83, 15.62], [-6.01, 3.05, 15.82], [-8.4, 4.4, 16.24], [-9.44, 0.62, 16.44], [-8.32, 8.11, 16.73], [-7.82, 1.71, 17.25], [-6.51, 6.23, 17.32], [-7.27, 3.5, 17.46], [-4.88, 6.49, 18.65], [-8.9, 3.76, 18.79], [-5.43, 8.29, 18.85], [-5.93, 1.88, 19.37], [-7.05, 0.4, 19.66], [-6.01, 5.59, 19.87], [-8.4, 6.94, 20.28], [-9.42, 3.16, 20.52], [-8.31, 1.65, 20.79], [-7.79, 4.22, 21.33], [-6.52, 8.72, 21.36], [-7.26, 6.02, 21.49], [-4.9, -0.04, 22.75], [-8.86, 6.38, 22.89], [-5.59, 1.71, 23.05], [-5.25, 4.21, 23.6], [-6.32, 3.01, 24.46], [-6.09, 7.98, 23.94], [-8.36, 0.69, 23.99], [-9.26, 5.56, 24.53], [-7.64, 4.65, 24.8], [-8.4, 7.32, 25.57], [-5.06, 2.99, 26.06], [-7.3, -0.2, 25.33], [-6.28, 2.52, 44.76], [-5.48, 3.21, 44.25], [-4.53, 3.94, 43.69], [-4.72, 5.26, 42.8], [-3.47, 6.13, 42.18], [-6.16, 5.98, 42.39], [-2.3, 6.14, 41.86], [-7.11, 6.33, 41.74], [-1.16, 6.22, 41.51], [-8.03, 6.75, 41.1], [-9.52, 6.44, 40.34], [-5.16, 3.28, 39.42], [-4.6, 0.56, 39.42], [-4.89, 4.18, 38.65], [-4.89, 8.66, 38.66], [-4.61, 5.07, 37.89], [-5.17, 7.79, 37.87], [-4.88, 6.43, 36.92], [-3.5, 6.68, 35.98], [-6.26, 6.16, 35.97], [-2.5, 6.41, 35.36], [-7.27, 6.43, 35.36], [-1.49, 6.14, 34.75], [-8.28, 6.69, 34.76], [-9.66, 6.41, 33.81], [-5.16, 3.28, 32.85], [-4.6, 0.56, 32.85], [-4.89, 4.18, 32.08], [-4.89, 8.66, 32.09], [-4.61, 5.07, 31.32], [-5.17, 7.79, 31.3], [-4.94, 6.41, 30.37], [-3.64, 6.61, 29.31], [-6.37, 6.1, 29.55], [-2.68, 6.12, 28.78], [-7.46, 5.93, 29.11], [-1.71, 5.67, 28.21], [-8.6, 5.8, 28.71], [-0.26, 4.96, 27.99], [-4.28, 9.48, 27.13], [-5.06, 8.49, 27.12], [-5.8, 7.56, 27.02], [-1.51, 7.0, 44.76], [-0.71, 7.7, 44.25], [-9.31, 8.42, 43.69], [-9.5, 0.77, 42.8], [-8.25, 1.64, 42.18], [-1.38, 1.49, 42.39], [-7.07, 1.65, 41.86], [-2.34, 1.84, 41.74], [-5.94, 1.74, 41.51], [-3.26, 2.26, 41.1], [-4.74, 1.95, 40.34], [-0.39, 7.77, 39.42], [-9.37, 5.05, 39.42], [-9.67, 8.67, 38.65], [-9.66, 4.17, 38.66], [-9.39, 0.58, 37.89], [-0.4, 3.3, 37.87], [-9.66, 1.94, 36.92], [-8.28, 2.19, 35.98], [-1.48, 1.67, 35.97], [-7.27, 1.93, 35.36], [-2.49, 1.94, 35.36], [-6.27, 1.65, 34.75], [-3.5, 2.2, 34.76], [-4.88, 1.93, 33.81], [-0.39, 7.77, 32.85], [-9.37, 5.05, 32.85], [-9.67, 8.67, 32.08], [-9.66, 4.17, 32.09], [-9.39, 0.58, 31.32], [-0.4, 3.3, 31.3], [-9.59, 1.95, 30.35], [-8.12, 2.27, 29.62], [-1.36, 1.79, 29.3], [-7.06, 2.24, 29.04], [-2.33, 2.27, 28.75], [-5.99, 2.28, 28.5], [-3.29, 2.76, 28.19], [-4.69, 2.14, 27.4], [-0.14, 3.65, 27.09], [-9.18, 2.51, 26.89], [-8.76, 1.42, 26.73]], "largest_force_eV_per_A": 0.076}, "notes_on_the_results": {"warnings": ["SiC₂N₄'s bare levels, and so the dipole, are those of its partly filled plane, and may be far from a real surface's. So may the line-up, where the crystals hardly bond.", "The joined cell has rearranged, moving an atom of O in TeO₂ by 1.7 Å and an atom of N in SiC₂N₄ by 3.0 Å, and another search could end elsewhere.", "Alone, the slab of SiC₂N₄ has rearranged, moving an atom of N by 3.5 Å. Its bare levels are that slab's, and the work is measured against it.", "The joined cell is the search's own, and wasn't started again from the lower bare film, so it may not be the lowest. A lower one would have a higher work, and could have another line-up and dipole.", "The comparison with measurements had each search's own bare slabs and joined cell, so it doesn't test a work that is found this way."], "why_null": "Values of valence_offset_eV, conduction_offset_eV, work_of_separation_J_per_m2, interface_dipole_eV, alignment, shortest_distance_across_A and bonding that aren't known to be sound are left out."}, "run_times": ["structure search with the learned potential PET-MAD and D3 (204 atoms): 1,090 s on 16 vCPUs (AMD EPYC).", "r²SCAN+rVV10 potentials and edges of a bulk crystal in our DFT code, 2 runs (12 to 14 atoms): 5 s each on 16 vCPUs (AMD EPYC).", "HSE06 band edges of a bulk crystal in our DFT code, 2 runs (12 to 14 atoms): 7 to 10 s each on 16 vCPUs (AMD EPYC).", "r²SCAN+rVV10 relaxation of a slab in our DFT code, 3 runs (84 to 204 atoms): 73 to 1,307 s each on 16 vCPUs (AMD EPYC).", "r²SCAN+rVV10 single point of a slab in our DFT code, 3 runs (84 to 204 atoms): 25 to 233 s each on 16 vCPUs (AMD EPYC).", "r²SCAN+rVV10 relaxation of the film that starts from the table's slab in our DFT code (84 atoms): 79 s on 16 vCPUs (Intel Xeon).", "r²SCAN+rVV10 single point of the film that starts from the table's slab in our DFT code (84 atoms): 30 s on 16 vCPUs (Intel Xeon).", "HSE06 band edges of TeO₂, at listed points and over the zone, in our DFT code (12 atoms): 17 s on 16 vCPUs (AMD EPYC).", "HSE06 band edges of SiC₂N₄, at listed points and over the zone, in our DFT code (14 atoms): 13 s on 16 vCPUs (AMD EPYC)."]}